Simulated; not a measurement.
{"material": "P6₃/mmc BN(0001) on Fm-3m CeO₂(111)", "family": "junctions of semiconductors and insulators", "design": {"substrate": "CeO2", "film": "BN", "fit": 1}, "method": "One abrupt interface between two stoichiometric slabs in vacuum, at 0 K, with the film strained to the substrate. Indices are on the axes of each space group's standard setting. Each crystal was relaxed beforehand in r²SCAN+rVV10 in VASP. The learned potential PET-MAD ranked its faces and endings, and with D3 chose the arrangement, and but for magnetic metals and some other magnets set the film's thinning and inner displacements and each slab's far face, which DFT holds as they are. r²SCAN+rVV10 in our DFT code (PAW, 480 eV, dipole correction) relaxed up to 6 Å on each side of the interface, and the same atoms of each slab alone, for up to three pairs of endings. The values are those of the pair with the highest work of separation less the cost of its two cuts, which is the potential's less what the bare slabs gain in DFT. Band edges are those of the unstrained bulk crystals in HSE06, plus any spin–orbit shift from r²SCAN in VASP, lined up by the atoms' potentials in each slab's middle, and followed to the interface along any field there.", "check_against_measurements": {"summary": "The valence offsets were compared with published measurements on 103 pairs, whatever face was measured, and the conduction offsets on 40, many of them derived from measured gaps. They were 0.91 and 0.93 eV off (root mean square). Half of the valence offsets were within 0.38 eV, but 19 missed by over 1 eV, and the worst by 3.9 eV. Sorted afterwards, those with a face that is said to be made neutral by a partly filled plane, or with a warning of a field, did no better than predicting no change, and those with a gap of over 6 eV were about 1.2 eV off. The work and the dipole are unchecked. About a fifth of the library was added after this comparison: most of its magnets, ordered alloys and semimetals, every crystal of over 24 atoms, and those with Pr, Nd or a noble gas.", "properties": {"valence offset": {"bar": "missed, with a mean error in a change of 0.92 eV, against a bar of 0.35 and 1.76 for predicting no change", "least_change_taken_as_resolved": "0.95 eV"}, "conduction offset": {"bar": "missed, with a mean error in a change of 0.70 eV, against a bar of 0.35 and 1.42 for predicting no change", "least_change_taken_as_resolved": "0.95 eV"}}}, "warnings": ["Nothing tests how far the two crystals would react in time, or whether this interface could be grown. Other faces, endings or oxygen contents can give very different values."], "substrate": {"formula": "CeO2", "space_group": "Fm-3m", "lattice_lengths_A": [5.422, 5.422, 5.422], "face": "(111)", "cells_in_the_ending": 1, "outer_planes_before_relaxing": "O, Ce at 0.8 Å, O at 1.6 Å", "on_the_relaxed_bare_face": "each element's outermost atom lies at a depth of 0.0 Å for O and 0.8 Å for Ce", "hse06_gap_eV": 3.48, "r2scan_rvv10_gap_without_spin_orbit_coupling_eV": 2.23, "spin_orbit_coupling_included": true, "bare_ionisation_energy_eV": 7.22, "bare_electron_affinity_eV": 3.74}, "film": {"formula": "BN", "space_group": "P6_3/mmc", "lattice_lengths_A": [2.502, 2.502, 6.471], "face": "(0001)", "cells_in_the_ending": 1, "outer_planes_before_relaxing": "BN, BN at 3.2 Å", "on_the_relaxed_bare_face": "each element's outermost atom lies at a depth of 0.0 Å for N and 0.0 Å for B", "note": "The lattice lengths are the unstrained crystal's, and the bare levels the strained film's.", "hse06_gap_eV": 5.52, "r2scan_rvv10_gap_without_spin_orbit_coupling_eV": 4.72, "spin_orbit_coupling_included": false, "bare_ionisation_energy_eV": 6.66, "bare_electron_affinity_eV": 1.15}, "fit": "7 cells of BN(0001) on 3 of CeO₂(111), with [5-4-10] along [1-21], in 38.2 Å² and 138 atoms; the film is strained by +0.3% and +0.3% in the plane and +0.5% along its normal", "values": {"valence_offset_eV": 1.29, "conduction_offset_eV": 3.33, "work_of_separation_J_per_m2": 0.38, "shortest_distance_across_A": 1.55, "interface_dipole_eV": 0.74, "alignment": "staggered (type II), with the lower conduction edge in CeO₂ and the higher valence edge in BN"}, "standard_errors": {}, "definitions": {"valence_offset_eV": "The film's valence edge less the substrate's.", "conduction_offset_eV": "The film's conduction edge less the substrate's.", "work_of_separation_J_per_m2": "The energy to part the interface into two relaxed slabs, with the film still strained.", "shortest_distance_across_A": "The shortest distance between an atom of the substrate and one of the film.", "interface_dipole_eV": "How far joining raises the film's levels against the substrate's, from where a common vacuum level puts them."}, "search": ["the learned potential PET-MAD, with D3's dispersion, relaxed 32 placings, and has a work of separation of 0.52 J/m² for this one", "CeO₂ ends, before relaxing and in one cell of its face, in O, Ce at 0.8 Å, O at 1.6 Å", "BN ends, before relaxing and in one cell of its face, in BN, BN at 3.2 Å"], "other_endings": [], "bonding": "shortest distance across 1.55 Å (B–O, the film's atom first); contacts within 1.17 times their covalent radii and 0.7 Å of both atoms' shortest: B–O 2.6 per nm² at 1.55 Å, N–Ce 7.9 per nm² at 3.06–3.07 Å, B–Ce 7.9 per nm² at 3.27 Å", "structure": {"cell_A": [[0.0, 6.641, 0.0], [-5.751, -3.32, 0.0], [0.0, 0.0, 50.4]], "symbols": "O Ce O O Ce O O Ce O O Ce O O Ce O O Ce O O Ce O O Ce O O Ce O O Ce O O Ce O O Ce O O Ce O O Ce O O Ce O O Ce O O Ce O O Ce O B N B N B N B N B N B N B N B N B N B N B N B N B N B N B N B N B N B N B N B N B N B N B N B N B N B N B N B N B N B N B N B N B N B N B N B N B N B N B N B N B N B N", "substrate_atoms": 54, "positions_from_the_learned_potential_A": [[-3.83, 0.0, 7.09], [-1.92, 1.11, 7.85], [-3.83, 2.21, 8.65], [-1.92, 1.11, 10.17], [-3.84, 2.22, 10.96], [-3.83, -0.0, 11.74], [-3.83, 2.21, 13.3], [-3.83, 0.0, 14.08], [-1.92, 1.11, 14.87], [-3.83, 0.0, 16.43], [-1.92, 1.11, 17.21], [-3.83, 2.21, 18.0], [-1.92, 1.11, 19.59], [-3.83, 2.21, 20.32], [-3.88, -0.03, 21.14], [-3.75, 2.17, 22.68], [-3.88, -0.03, 23.43], [-1.91, 1.11, 24.49], [-5.75, 3.32, 7.09], [-3.83, 4.43, 7.85], [-5.75, -1.11, 8.65], [-3.83, -2.21, 10.17], [-0.0, 2.22, 10.96], [-5.75, 3.32, 11.74], [0.0, 2.21, 13.3], [-0.0, 0.0, 14.08], [-3.83, 4.43, 14.87], [-0.0, 0.0, 16.43], [-3.83, -2.21, 17.21], [0.0, 2.21, 18.0], [-3.83, 4.43, 19.55], [-0.0, 2.21, 20.32], [-5.71, 3.29, 21.14], [-0.08, 2.16, 22.67], [-5.7, 3.3, 23.43], [-3.84, -2.21, 24.09], [-1.91, 3.32, 7.09], [-5.75, 1.11, 7.85], [-1.92, 5.54, 8.65], [-5.75, 1.11, 10.17], [-1.92, -1.1, 10.96], [-1.92, 3.32, 11.74], [-1.92, 5.53, 13.3], [-1.92, 3.32, 14.08], [-5.75, 1.11, 14.87], [-1.92, 3.32, 16.43], [0.0, 4.43, 17.21], [-1.92, 5.53, 18.0], [-5.75, 1.11, 19.55], [-1.92, -1.1, 20.32], [-1.92, 3.37, 21.14], [-1.92, -1.01, 22.68], [-1.92, 3.37, 23.43], [-0.0, 4.43, 24.08], [-5.46, -0.28, 43.31], [-4.37, 0.67, 43.31], [-4.36, 0.68, 39.96], [-5.46, -0.27, 39.96], [-5.46, -0.26, 36.59], [-4.37, 0.69, 36.59], [-4.37, 0.69, 33.34], [-5.46, -0.26, 33.34], [-5.47, -0.28, 29.98], [-4.38, 0.66, 29.99], [-4.37, 0.63, 26.67], [-5.48, -0.32, 26.74], [-3.0, 0.2, 43.31], [-1.9, 1.15, 43.31], [-1.9, 1.16, 39.96], [-2.99, 0.21, 39.96], [-3.0, 0.21, 36.59], [-1.9, 1.16, 36.59], [-1.9, 1.16, 33.34], [-3.0, 0.21, 33.34], [-3.01, 0.19, 29.98], [-1.91, 1.14, 29.98], [-1.91, 1.11, 26.02], [-3.03, 0.14, 26.48], [-3.82, -2.17, 43.31], [-2.72, -1.23, 43.31], [-2.72, -1.22, 39.96], [-3.81, -2.16, 39.96], [-3.82, -2.16, 36.59], [-2.72, -1.21, 36.59], [-2.72, -1.21, 33.34], [-3.82, -2.16, 33.34], [-3.83, -2.18, 29.98], [-2.74, -1.23, 29.99], [-2.74, -1.25, 26.7], [-3.83, 4.43, 26.86], [-0.53, 0.67, 43.31], [-5.19, -1.7, 43.31], [-5.18, -1.69, 39.96], [-0.53, 0.68, 39.96], [-0.53, 0.69, 36.59], [-5.19, -1.69, 36.59], [-5.19, -1.69, 33.34], [-0.53, 0.69, 33.34], [-0.55, 0.67, 29.98], [-5.2, -1.71, 29.99], [-5.19, -1.75, 26.7], [-0.51, 0.62, 26.48], [-1.35, 4.94, 43.31], [-0.26, 5.89, 43.31], [-0.25, 5.9, 39.96], [-1.35, 4.95, 39.96], [-1.35, 4.95, 36.59], [-0.26, 5.9, 36.59], [-0.26, 5.9, 33.34], [-1.35, 4.95, 33.34], [-1.37, 4.93, 29.98], [-0.27, 5.88, 29.99], [-0.26, 5.86, 26.67], [-1.36, 4.92, 26.74], [-2.18, 2.57, 43.31], [-1.08, 3.52, 43.31], [-1.08, 3.53, 39.96], [-2.17, 2.58, 39.96], [-2.17, 2.58, 36.59], [-1.08, 3.53, 36.59], [-1.08, 3.53, 33.34], [-2.17, 2.58, 33.34], [-2.19, 2.56, 29.98], [-1.09, 3.51, 29.99], [-1.09, 3.49, 26.67], [-2.19, 2.57, 26.48], [-4.64, 2.09, 43.31], [-3.54, 3.04, 43.31], [-3.54, 3.05, 39.96], [-4.64, 2.11, 39.96], [-4.64, 2.11, 36.59], [-3.54, 3.06, 36.59], [-3.54, 3.06, 33.34], [-4.64, 2.11, 33.34], [-4.65, 2.09, 29.98], [-3.56, 3.04, 29.99], [-3.54, 3.02, 26.7], [-4.64, 2.06, 26.74]], "relaxed_positions_A": [[-3.83, 0.0, 7.09], [-1.92, 1.11, 7.85], [-3.83, 2.21, 8.65], [-1.92, 1.11, 10.17], [-3.84, 2.22, 10.96], [-3.83, -0.0, 11.74], [-3.83, 2.21, 13.3], [-3.83, 0.0, 14.08], [-1.92, 1.11, 14.87], [-3.83, 0.0, 16.43], [-1.92, 1.11, 17.21], [-3.83, 2.21, 18.0], [-1.92, 1.11, 19.59], [-3.83, 2.21, 20.35], [-3.88, -0.02, 21.14], [-3.74, 2.17, 22.67], [-3.86, -0.02, 23.45], [-1.92, 1.11, 24.43], [-5.75, 3.32, 7.09], [-3.83, 4.43, 7.85], [-5.75, -1.11, 8.65], [-3.83, -2.21, 10.17], [-0.0, 2.22, 10.96], [-5.75, 3.32, 11.74], [0.0, 2.21, 13.3], [0.0, 0.0, 14.08], [-3.83, 4.43, 14.87], [0.0, 0.0, 16.43], [-3.83, -2.21, 17.21], [0.0, 2.21, 18.0], [-3.83, 4.43, 19.56], [-0.0, 2.21, 20.35], [-5.71, 3.29, 21.14], [-0.09, 2.16, 22.67], [-5.72, 3.31, 23.45], [-3.83, -2.21, 24.05], [-1.91, 3.32, 7.09], [-5.75, 1.11, 7.85], [-1.92, 5.54, 8.65], [-5.75, 1.11, 10.17], [-1.92, -1.1, 10.96], [-1.92, 3.32, 11.74], [-1.92, 5.53, 13.3], [-1.92, 3.32, 14.08], [-5.75, 1.11, 14.87], [-1.92, 3.32, 16.43], [0.0, 4.43, 17.21], [-1.92, 5.53, 18.0], [-5.75, 1.11, 19.55], [-1.92, -1.1, 20.35], [-1.91, 3.37, 21.14], [-1.92, -1.0, 22.67], [-1.92, 3.36, 23.45], [0.0, 4.43, 24.01], [-5.48, -0.31, 43.07], [-4.38, 0.64, 43.07], [-4.38, 0.65, 39.72], [-5.47, -0.3, 39.72], [-5.47, -0.29, 36.36], [-4.38, 0.65, 36.36], [-4.38, 0.65, 33.11], [-5.47, -0.29, 33.11], [-5.47, -0.3, 29.86], [-4.38, 0.65, 29.86], [-4.38, 0.63, 26.61], [-5.48, -0.32, 26.65], [-3.01, 0.17, 43.07], [-1.92, 1.11, 43.07], [-1.91, 1.13, 39.72], [-3.01, 0.18, 39.72], [-3.01, 0.18, 36.36], [-1.91, 1.13, 36.36], [-1.91, 1.13, 33.11], [-3.01, 0.18, 33.11], [-3.01, 0.18, 29.86], [-1.91, 1.13, 29.86], [-1.92, 1.11, 25.98], [-3.04, 0.14, 26.4], [-3.83, -2.21, 43.07], [-2.74, -1.26, 43.07], [-2.73, -1.25, 39.72], [-3.83, -2.19, 39.72], [-3.83, -2.19, 36.36], [-2.74, -1.24, 36.36], [-2.74, -1.24, 33.11], [-3.83, -2.19, 33.11], [-3.83, -2.19, 29.87], [-2.73, -1.24, 29.87], [-2.75, -1.25, 26.65], [-3.83, 4.43, 26.83], [-0.55, 0.64, 43.07], [-5.2, -1.73, 43.07], [-5.2, -1.72, 39.72], [-0.54, 0.65, 39.72], [-0.54, 0.65, 36.36], [-5.2, -1.72, 36.36], [-5.2, -1.72, 33.11], [-0.54, 0.65, 33.11], [-0.54, 0.65, 29.86], [-5.2, -1.72, 29.87], [-5.2, -1.75, 26.65], [-0.52, 0.62, 26.4], [-1.37, 4.91, 43.07], [-0.27, 5.86, 43.07], [-0.27, 5.87, 39.72], [-1.36, 4.92, 39.72], [-1.37, 4.92, 36.36], [-0.27, 5.87, 36.36], [-0.27, 5.87, 33.11], [-1.37, 4.92, 33.11], [-1.37, 4.92, 29.86], [-0.27, 5.87, 29.86], [-0.27, 5.86, 26.61], [-1.37, 4.91, 26.65], [-2.19, 2.54, 43.07], [-1.09, 3.49, 43.07], [-1.09, 3.5, 39.72], [-2.18, 2.55, 39.72], [-2.19, 2.55, 36.36], [-1.09, 3.5, 36.36], [-1.09, 3.5, 33.11], [-2.19, 2.55, 33.11], [-2.19, 2.55, 29.86], [-1.09, 3.5, 29.86], [-1.1, 3.49, 26.61], [-2.19, 2.57, 26.4], [-4.65, 2.06, 43.07], [-3.56, 3.01, 43.07], [-3.55, 3.02, 39.72], [-4.65, 2.07, 39.72], [-4.65, 2.08, 36.36], [-3.56, 3.03, 36.36], [-3.56, 3.03, 33.11], [-4.65, 2.08, 33.11], [-4.65, 2.08, 29.86], [-3.56, 3.03, 29.87], [-3.55, 3.02, 26.65], [-4.64, 2.06, 26.65]], "largest_force_eV_per_A": 0.075}, "run_times": ["structure search with the learned potential PET-MAD and D3 (138 atoms): 571 s on 16 vCPUs (AMD EPYC).", "r²SCAN+rVV10 potentials and edges of a bulk crystal in our DFT code (3 atoms): 14 s on 16 vCPUs (AMD EPYC).", "HSE06 band edges of a bulk crystal in our DFT code (3 atoms): 74 s on 16 vCPUs (AMD EPYC).", "r²SCAN+rVV10 potentials and edges of a bulk crystal in our DFT code (4 atoms): 3 s on 16 vCPUs (AMD EPYC).", "HSE06 band edges of a bulk crystal in our DFT code (4 atoms): 4 s on 16 vCPUs (AMD EPYC).", "r²SCAN+rVV10 relaxation of a slab in our DFT code, 4 runs (54 to 138 atoms): 330 to 4,211 s each on 16 vCPUs (AMD EPYC, Intel Xeon).", "r²SCAN+rVV10 single point of a slab in our DFT code, 2 runs (54 to 138 atoms): 126 to 1,225 s each on 16 vCPUs (AMD EPYC).", "r²SCAN+rVV10 relaxation of a slab in our DFT code (84 atoms): 81 s on 16 vCPUs (Intel Xeon).", "r²SCAN+rVV10 single point of a slab in our DFT code (84 atoms): 19 s on 16 vCPUs (AMD EPYC)."]}